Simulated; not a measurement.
{"property": "how strain changes a point defect's energies", "host": "anatase TiO2", "formula": "TiO2", "defect": "a vacancy of O", "symbol": "v_O", "method": "Plane-wave PAW DFT, in a supercell of 162 sites with one k-point away from Γ, Gaussian smearing of 0.01 eV and no symmetry, at 0 K and without vibrations, dispersion or spin–orbit coupling. Each charge starts from its own lowest site, structure and spin, which a search of many sites, rebonded shapes and random moves had found in r²SCAN and HSE06, without strain and with an older build. HSE06 relaxed the atoms to 0.005 eV/Å without strain, and to 0.01 at each strain of the series. DD-r²SCAN, r²SCAN and HSEsol each moved the atoms again, without strain. Each method has its own lattice and elastic constants, and its cutoff's middle is 510 eV in HSE06, 570 eV in DD-r²SCAN, 570 eV in r²SCAN and 570 eV in HSEsol. DD-r²SCAN is a dielectric-dependent global hybrid on r²SCAN, whose 16.6% of exact exchange is the inverse of r²SCAN's optical permittivity. Each relaxed cell was searched for lower electronic states. A strained one starts from the unstrained structure and magnetic order, so another form may come lower under strain. Dipoles come from the stress less the perfect supercell's, averaged over the defect's own symmetry. Charged formation energies have Kumagai and Oba's correction, with r²SCAN's static permittivity and its slope in the strain. Their dipoles take the band edge's own slope, in place of the program's estimated offset.", "known_error": "Against measurements, and as a share of their mean size, HSE06 missed the volumes of 12 dopants in Si, Ge, GaAs and diamond by 20% on average, the pressure shifts of 16 levels in Si, Ge, GaAs and InP by 19%, and the traceless dipoles of 6 defects in Si and diamond by 26%, with every clear sign right. Most of those levels' shifts are largely the band's own. No other host was checked, and so no oxide or nitride.", "definitions": "Strain and stress are positive in tension. The conventional cell's a lies along x and its b in the plane of x and y, and tensors are listed as xx, yy, zz, yz, xz and xy. The elastic dipole is minus the formation energy's slope in the strain, with the atoms' chemical potentials fixed. The relaxation volume is that energy's slope in the pressure, where 1 Å³ is 6.24 meV/GPa. It's the crystal's change of volume at a fixed number of sites. An atom's listed neighbours are only its nearest, and may leave out bonds that are over about a tenth longer. So these volumes and the series leave out the new site that a vacancy's atom may take elsewhere, which its formation volume and enthalpy would include. A charged defect's values depend on where its electrons go, and have the Fermi level tied to the valence band's top unless they name the conduction band. Where a strain splits either edge, dipoles and slopes take its mean, while the series takes the highest valence state and the lowest conduction one. Under biaxial strain the crystal is a film on the named plane with a free face, and under uniaxial stress a bar along the named direction with free sides, both by linear elasticity. Slopes are for the printed orientation under each equivalent plane or direction. The series takes at each sign the one that lowers the energy most, as if the defect could turn. The values hold only for the printed form and its copies under the host's symmetry. Any form on an unlike site or along an unlike bond wasn't strained, though it can lie close in energy and have slopes of the other sign.", "notes": ["This host's static permittivity grows quickly under tension, and its inverse is extrapolated linearly, so charged states' values there are less sure.", "DD-r²SCAN has no value for the charge +2, since an atom moved 0.69 Å from HSE06's structure.", "r²SCAN has no value for the charge +2, since an atom moved 0.70 Å from HSE06's structure.", "HSEsol has no value for the charge +2, since an atom moved 0.74 Å from HSE06's structure.", "At a volume change of -1.5% in HSE06, the charge +2 may have changed its form, as an atom moved 0.76 Å.", "At a biaxial strain of -2% in HSE06, the charge +2 may have changed its form, as an atom moved 0.78 Å.", "At a biaxial strain of -1% in HSE06, the charge +2 may have changed its form, as an atom moved 0.71 Å."], "host_crystal": {"space_group": "I4_1/amd", "a_b_c_Å": {"HSE06": [3.759, 3.759, 9.586], "DD-r²SCAN": [3.758, 3.758, 9.541], "r²SCAN": [3.777, 3.777, 9.581], "HSEsol": [3.739, 3.739, 9.5]}, "volume_per_atom_Å3": {"HSE06": 11.29, "DD-r²SCAN": 11.23, "r²SCAN": 11.39, "HSEsol": 11.07}, "bulk_modulus_GPa": {"HSE06": 201, "DD-r²SCAN": 204, "r²SCAN": 189, "HSEsol": 207}, "elastic_constants_in_HSE06_GPa": {"C11": 371, "C12": 164, "C13": 159, "C33": 227, "C44": 53, "C66": 67}, "band_gap_eV": {"HSE06": 3.71, "DD-r²SCAN": 4.0, "r²SCAN": 2.52, "HSEsol": 3.68}, "gap_under_pressure_meV_per_GPa": {"HSE06": -1.3, "DD-r²SCAN": -1.5, "r²SCAN": -3.4, "HSEsol": -3.7}, "dipole_to_add_per_unit_charge_for_the_conduction_band_in_HSE06_eV": [3.4, 3.4, -2.6, 0.0, 0.0, 0.0]}, "states": [{"charge": 2, "net_spin_μB": 0, "structure_in_HSE06": {"point_group_within_0.1_Å": "m", "in_words": "One O lies between the sites, with 2 Ti at 1.79 Å. A site of O, which in the perfect crystal has 3 neighbours at a mean 1.94 Å, is empty, with 3 Ti at 2.15 to 2.24 Å from its middle. A site of O, which in the perfect crystal has 3 neighbours at a mean 1.94 Å, is empty, with 3 Ti at 2.14 to 2.23 Å from its middle. The host's other largest moves are Ti by 0.31 Å and Ti by 0.30 Å.", "nearest_atoms_Å": ["O 0.00 0.04 -0.04", "Ti 0.00 -1.18 -1.35", "Ti 0.00 1.15 1.36", "Ti 0.01 -3.14 1.32", "Ti -0.01 3.09 -1.29"]}, "Bader_charges_and_volumes_in_HSE06": "O -1.16 e and 17.4 Å³; the perfect host's O -1.23 e and 13.6 Å³; the perfect host's Ti +2.45 e and 6.8 Å³", "elastic_dipole_eV": {"HSE06": [4.7, 18.8, 12.6, -1.2, 0.0, 0.0]}, "relaxation_volume_Å3": {"HSE06": 9.8}, "relaxation_volume_with_the_Fermi_level_at_the_conduction_band_Å3": {"HSE06": 9.4}, "slopes_of_the_formation_energy": {"meV_per_%_of_biaxial_strain": {"(0 0 1)": {"HSE06": -59}}, "meV_per_%_of_strain_under_uniaxial_stress": {"[1 0 0]": {"HSE06": 61}, "[0 1 0]": {"HSE06": -108}}}}], "agreement_of_the_methods": "No second method gave the same states, so these values aren't confirmed.", "series_in_HSE06": {"hydrostatic_pressure": {"volume_change_%": [-1.5, 0.0, 1.5], "pressure_GPa": [3.09, 0.0, -2.93], "band_gap_eV": [3.703, 3.708, 3.711], "charge_+2": {"change_in_formation_energy_meV": [143, 0, -185], "the_same_at_the_conduction_band_meV": [133, 0, -179], "mean_distance_from_an_empty_site_of_O_to_its_neighbours_less_any_that_has_left_its_site_Å": [2.105, 2.187, 2.199]}}, "biaxial_strain_on_(0 0 1)": {"strain_%": [-2.0, -1.0, 0.0, 1.0, 2.0], "stress_GPa": [-6.25, -3.12, 0.0, 3.17, 6.36], "volume_change_per_unit_strain": 0.6, "band_gap_eV": [3.934, 3.819, 3.708, 3.61, 3.522], "rise_of_the_valence_top_beyond_its_mean_slope_meV": [-16, -7, 0, -5, -17], "charge_+2": {"change_in_formation_energy_meV": [-54, 10, 0, -74, -193], "the_same_at_the_conduction_band_meV": [398, 232, 0, -270, -564], "mean_distance_from_an_empty_site_of_O_to_its_neighbours_less_any_that_has_left_its_site_Å": [2.078, 2.105, 2.187, 2.206, 2.224]}}, "uniaxial_stress_along_[1 0 0]_unless_another_is_named": {"strain_%": [-1.0, 0.0, 1.0], "stress_GPa": [-2.52, 0.0, 2.47], "volume_change_per_unit_strain": 0.24, "band_gap_eV": [3.755, 3.708, 3.671], "rise_of_the_valence_top_beyond_its_mean_slope_meV": [-5, 0, -3], "charge_+2": {"direction": ["[1 0 0]", null, "[0 1 0]"], "change_in_formation_energy_meV": [-72, 0, -117], "the_same_at_the_conduction_band_meV": [23, 0, -190], "mean_distance_from_an_empty_site_of_O_to_its_neighbours_less_any_that_has_left_its_site_Å": [2.191, 2.187, 2.205]}}}, "run_times": ["HSE06 relaxation and search for lower states of the perfect supercell, in the DFT code (162 atoms): 39 s on one H200.", "HSE06 relaxation and search for lower states, in the DFT code (161 atoms): 38 s on one H100.", "HSE06 relaxations and searches for lower states under strain of the perfect supercell, in the DFT code, 3 runs (162 atoms): 61 to 113 s each on one H200.", "HSE06 relaxations and searches for lower states under strain of the perfect supercell, in the DFT code (162 atoms): 71 s on one H100.", "HSE06 relaxations and searches for lower states under strain, in the DFT code (161 atoms): 236 s on one H200.", "DD-r²SCAN relaxation and search for lower states of the perfect supercell, in the DFT code (162 atoms): 51 s on one H200.", "DD-r²SCAN relaxation and search for lower states, in the DFT code (161 atoms): 54 s on one H200.", "r²SCAN relaxation and search for lower states of the perfect supercell, in the DFT code (162 atoms): 199 s on 8 vCPUs (AMD EPYC).", "r²SCAN relaxation and search for lower states, in the DFT code (161 atoms): 320 s on 8 vCPUs (AMD EPYC).", "HSEsol relaxation and search for lower states of the perfect supercell, in the DFT code (162 atoms): 54 s on one H200.", "HSEsol relaxation and search for lower states, in the DFT code (161 atoms): 53 s on one H100."]}